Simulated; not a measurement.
{"material": "P6₃/mmc Ti₂AlC(0001) on P31c Si₃N₄(10-10)", "family": "metals on semiconductors and insulators", "design": {"substrate": "Si3N4 P31c", "film": "Ti2AlC", "fit": 1}, "method": "One abrupt interface between two stoichiometric slabs in vacuum, at 0 K, with the film strained to the substrate. Indices are on the axes of each space group's standard setting. Each crystal was relaxed beforehand in r²SCAN+rVV10 in VASP. The learned potential PET-MAD ranked its faces and endings, and with D3 chose the arrangement, and but for magnetic metals and some other magnets set the film's thinning and inner displacements and each slab's far face, which DFT holds as they are. r²SCAN+rVV10 in our DFT code (PAW, 480 eV, dipole correction) relaxed up to 6 Å on each side of the interface, and the same atoms of each slab alone, for up to three pairs of endings. The values are those of the pair with the highest work of separation less the cost of its two cuts, which is the potential's less what the bare slabs gain in DFT. Band edges are those of the unstrained bulk crystals in HSE06, plus any spin–orbit shift from r²SCAN in VASP, lined up by the atoms' potentials in each slab's middle, and followed to the interface along any field there.", "check_against_measurements": {"summary": "The barriers were compared with published measurements on 249 pairs, whatever face was measured and with a pair's two barriers related by its measured gap, and were 0.45 eV off for electrons and 0.53 for holes (root mean square), with the largest misses on wide gaps. Their differences between two substrates under one metal beat predicting none, though for electrons only narrowly without the gaps of over 5 eV, but those between two metals on one substrate didn't: they were 0.44 eV off against 0.38, though 70% of those measured at 0.2 eV or more had the right sign. The works were compared with those of 62 pairs, mostly from liquid drops on ceramics or glass and then raised by 28% (the median by which the solid metals' calculated surface energies exceed their liquids' measured surface tensions), and were 0.76 J/m² too high on average, most of all on nitrides, SiC and diamond, and their differences were worse than predicting none (1.04 against 0.54 J/m²). The dipole is unchecked. Where two metals' barriers were calculated to differ by 0.65 eV or more, the measured difference was typically a third of that, so a ranking of metals is the calculation's, and may not hold in real contacts. The 25 electron barriers that were calculated at 0.6 eV or less, with 1.5 eV or more for holes, were 0.5 eV too low on average. About a fifth of the library was added after this comparison: most of its magnets, ordered alloys and semimetals, every crystal of over 24 atoms, and those with Pr, Nd or a noble gas. Eleven electron barriers with those metals, seven of them Cr's, were then 0.77 eV off, or 0.43 without Cr on BN, which was 2.2 eV too low. Three more were stopped unfinished.", "properties": {"electron barrier": {"bar": "missed, with an error in a change of substrate of 0.63 eV, against a bar of 0.40 and 1.31 for predicting no change", "least_change_taken_as_resolved": "0.65 eV"}, "hole barrier": {"bar": "missed, with an error in a change of substrate of 0.80 eV, against a bar of 0.40 and 1.71 for predicting no change", "least_change_taken_as_resolved": "0.8 eV"}}, "failed": {"a barrier's change between two metals on one substrate": "an error of 0.44 eV, against a bar of 0.40 and 0.38 for predicting no change", "work of separation": "an error in a change of 1.04 J/m², against a bar of 0.45 and 0.54 for predicting no change"}}, "known_limit": "Against measurements of liquid metals on crystals with a gap, this method's works of separation did worse than predicting no change. They are those of ideal, clean faces, and can be many times the measured ones, above all on diamond, SiC and nitrides.", "warnings": ["Only those faces of Si₃N₄ that have small cells were tried, so it may have one of lower energy.", "Nothing tests how far the two crystals would react in time, or whether this interface could be grown. Other faces, endings or oxygen contents can give very different values."], "caution": "Some of these results are doubtful; see the notes after them.", "substrate": {"formula": "Si3N4", "space_group": "P31c", "lattice_lengths_A": [7.744, 7.744, 5.614], "face": "(10-10)", "cells_in_the_ending": 1, "outer_planes_before_relaxing": "N₂, Si₂N at 0.5 Å, Si at 1.1 Å, Si at 1.7 Å (the cut goes through a plane of N₄, and leaves it partly filled, with N₂)", "on_the_relaxed_bare_face": "each element's outermost atom lies at a depth of 0.0 Å for N and 0.7 Å for Si", "hse06_gap_eV": 6.14, "r2scan_rvv10_gap_without_spin_orbit_coupling_eV": 5.31, "spin_orbit_coupling_included": false, "bare_ionisation_energy_eV": 8.44, "bare_electron_affinity_eV": 2.29}, "film": {"formula": "Ti2AlC", "space_group": "P6_3/mmc", "lattice_lengths_A": [3.052, 3.052, 13.682], "face": "(0001)", "cells_in_the_ending": 1, "outer_planes_before_relaxing": "Ti, C at 1.1 Å, Ti at 2.3 Å", "on_the_relaxed_bare_face": "each element's outermost atom lies at a depth of 0.0 Å for Ti, 1.1 Å for C and 4.6 Å for Al", "note": "The lattice lengths are the unstrained crystal's, and the bare levels the strained film's.", "bare_work_function_eV": 4.8}, "fit": "11 cells of Ti₂AlC(0001) on 2 of Si₃N₄(10-10), with [5-4-10] along [1-210], in 86.9 Å² and 256 atoms; the film is strained by +3.1% and −5.0% in the plane and +0.8% along its normal", "values": {"electron_barrier_eV": 3.64, "hole_barrier_eV": 2.51, "work_of_separation_J_per_m2": 4.75, "shortest_distance_across_A": 2.06, "interface_dipole_eV": -1.13}, "standard_errors": {}, "definitions": {"electron_barrier_eV": "The substrate's conduction edge less the Fermi level.", "hole_barrier_eV": "The Fermi level less the substrate's valence edge.", "work_of_separation_J_per_m2": "The energy to part the interface into two relaxed slabs, with the film still strained.", "shortest_distance_across_A": "The shortest distance between an atom of the substrate and one of the film.", "interface_dipole_eV": "How far joining raises the film's levels against the substrate's, from where a common vacuum level puts them."}, "search": ["the learned potential PET-MAD, with D3's dispersion, relaxed 128 placings of 4 pairs of endings, and has a work of separation of 4.87 J/m² for this one", "Si₃N₄ ends, before relaxing and in one cell of its face, in N₂, Si₂N at 0.5 Å, Si at 1.1 Å, Si at 1.7 Å (the cut goes through a plane of N₄, and leaves it partly filled, with N₂)", "Ti₂AlC ends, before relaxing and in one cell of its face, in Ti, C at 1.1 Å, Ti at 2.3 Å"], "other_endings": ["in the same DFT with Si₃N₄ ending in Si, SiN at 0.7 Å, N₄ at 1.2 Å, Si at 1.7 Å (the cut goes through a plane of Si₂, and leaves it partly filled, with Si), which ranks 1.20 J/m² behind: electron barrier 3.22 eV, hole barrier 2.92 eV, dipole +1.05 eV and work of separation 3.32 J/m², with a bare ionisation energy of 6.66 eV for Si₃N₄ and Ti–N nearest across (its joined cell's furthest atom, of Si, moved 1.69 Å; less sure, for a field in a slab, states deep in a bare slab's gap and a rearranged joined cell)"], "bonding": "shortest distance across 2.06 Å (Ti–N, the film's atom first); contacts within 1.17 times their covalent radii and 0.7 Å of both atoms' shortest: Ti–N 19.6 per nm² at 2.06–2.60 Å, Ti–Si 12.7 per nm² at 2.49–2.82 Å", "structure": {"cell_A": [[0.0, 7.744, 0.0], [-11.227, 0.0, 0.0], [0.0, 0.0, 48.0]], "symbols": "N N N Si Si Si Si N N N N N Si Si Si Si N N N N N Si Si Si Si N N N N N N Si Si Si Si N N N N N Si Si Si Si N N N N N Si Si Si Si N N N N N N Si Si Si Si N N N N N Si Si Si Si N N N N N Si Si Si Si N N N N N N Si Si Si Si N N N N N Si Si Si Si N N N N N Si Si Si Si N N N N N N Si Si Si Si N N N N N Si Si Si Si N N N N N Si Si Si Si N N N N N N Si Si Si Si N N N N N Si Si Si Si N N N N N Si Si Si Si N N N Al Ti C Ti Al Ti C Ti Al Ti C Ti Al Ti C Ti Al Ti C Ti Al Ti C Ti Al Ti C Ti Al Ti C Ti Al Ti C Ti Al Ti C Ti Al Ti C Ti Al Ti C Ti Al Ti C Ti Al Ti C Ti Al Ti C Ti Al Ti C Ti Al Ti C Ti Al Ti C Ti Al Ti C Ti Al Ti C Ti Al Ti C Ti Al Ti C Ti", "substrate_atoms": 168, "positions_from_the_learned_potential_A": [[-2.83, 3.97, 8.04], [-4.77, 6.24, 7.46], [-4.1, 1.29, 7.64], [-10.55, 0.01, 8.15], [-3.77, 5.33, 8.34], [-3.86, 2.57, 8.65], [-1.45, 3.57, 9.31], [-5.48, 2.8, 9.55], [-2.6, 2.41, 9.85], [-0.17, 0.0, 9.69], [-4.07, 5.55, 10.01], [-1.34, 5.07, 10.21], [-0.02, 6.18, 10.47], [-0.03, 1.43, 10.74], [-2.82, 5.23, 11.13], [-2.83, 2.24, 11.5], [-4.17, 1.18, 11.71], [-1.27, 1.65, 12.0], [-3.12, 3.85, 12.1], [-5.43, 6.54, 12.16], [-2.62, 6.52, 12.25], [-4.03, 7.45, 12.61], [-1.17, 6.43, 13.2], [-1.17, 1.63, 13.74], [-2.81, 4.09, 13.77], [-1.28, 4.9, 14.01], [-2.59, 2.45, 14.3], [-3.97, 7.74, 14.32], [-1.16, 7.74, 14.32], [-5.4, 2.45, 14.34], [-4.08, 4.9, 14.62], [-0.0, 4.09, 14.87], [-3.97, 1.63, 14.9], [-3.97, 6.43, 15.44], [-1.17, 7.43, 16.02], [-5.4, 6.5, 16.43], [-2.59, 6.54, 16.45], [-0.32, 3.87, 16.55], [-4.08, 1.69, 16.63], [-1.28, 1.16, 16.93], [-0.0, 2.3, 17.21], [-0.0, 5.22, 17.59], [-2.81, 1.35, 17.75], [-2.81, 6.17, 18.14], [-4.08, 5.03, 18.41], [-1.28, 5.56, 18.71], [-3.12, 7.74, 18.79], [-5.4, 2.66, 18.89], [-2.59, 2.63, 18.91], [-3.97, 3.56, 19.33], [-1.17, 2.56, 19.9], [-1.17, 5.5, 20.45], [-2.81, 0.22, 20.48], [-1.28, 1.03, 20.72], [-2.59, 6.32, 21.0], [-3.97, 3.87, 21.03], [-1.16, 3.87, 21.03], [-5.4, 6.32, 21.05], [-4.08, 1.03, 21.33], [-0.0, 0.22, 21.57], [-3.97, 5.5, 21.6], [-3.96, 2.56, 22.12], [-1.16, 3.54, 22.71], [-5.37, 2.65, 23.12], [-2.57, 2.6, 23.13], [-0.29, 7.73, 23.28], [-4.1, 5.54, 23.34], [-1.29, 4.99, 23.66], [-0.01, 6.15, 23.93], [-11.18, 1.35, 24.28], [-2.84, 5.16, 24.45], [-2.8, 2.18, 24.79], [-4.09, 1.08, 25.16], [-1.25, 1.63, 25.4], [-3.17, 3.74, 25.43], [-5.43, 6.54, 25.61], [-2.63, 6.42, 25.6], [-3.98, 7.35, 26.18], [-1.25, 6.2, 26.59], [-1.09, 1.43, 27.1], [-3.07, 3.71, 27.13], [-1.68, 4.76, 27.66], [-2.66, 2.03, 27.69], [-1.05, 7.47, 27.75], [-8.44, 3.97, 8.04], [-10.38, 6.24, 7.46], [-9.71, 1.29, 7.64], [-4.94, 0.01, 8.15], [-9.39, 5.33, 8.34], [-9.47, 2.57, 8.65], [-7.07, 3.57, 9.31], [-11.09, 2.8, 9.55], [-8.21, 2.41, 9.85], [-5.78, 0.0, 9.69], [-9.68, 5.55, 10.01], [-6.95, 5.07, 10.21], [-5.63, 6.18, 10.47], [-5.65, 1.43, 10.74], [-8.43, 5.23, 11.13], [-8.44, 2.24, 11.5], [-9.78, 1.18, 11.71], [-6.88, 1.65, 12.0], [-8.73, 3.85, 12.1], [-11.05, 6.54, 12.16], [-8.23, 6.52, 12.25], [-9.64, 7.45, 12.61], [-6.78, 6.43, 13.2], [-6.78, 1.63, 13.74], [-8.42, 4.09, 13.77], [-6.89, 4.9, 14.01], [-8.2, 2.45, 14.3], [-9.58, 7.74, 14.32], [-6.78, 7.74, 14.32], [-11.01, 2.45, 14.34], [-9.7, 4.9, 14.62], [-5.61, 4.09, 14.87], [-9.59, 1.63, 14.9], [-9.59, 6.43, 15.44], [-6.78, 7.43, 16.02], [-11.01, 6.5, 16.43], [-8.2, 6.54, 16.45], [-5.93, 3.87, 16.55], [-9.7, 1.69, 16.63], [-6.89, 1.16, 16.93], [-5.61, 2.3, 17.21], [-5.61, 5.22, 17.59], [-8.42, 1.35, 17.75], [-8.42, 6.17, 18.14], [-9.7, 5.03, 18.41], [-6.89, 5.56, 18.71], [-8.74, 7.74, 18.79], [-11.01, 2.66, 18.89], [-8.2, 2.63, 18.91], [-9.59, 3.56, 19.33], [-6.78, 2.56, 19.9], [-6.78, 5.5, 20.45], [-8.42, 0.22, 20.48], [-6.89, 1.03, 20.72], [-8.2, 6.32, 21.0], [-9.58, 3.87, 21.03], [-6.78, 3.87, 21.03], [-11.01, 6.32, 21.05], [-9.7, 1.03, 21.33], [-5.61, 0.22, 21.57], [-9.59, 5.5, 21.6], [-9.58, 2.56, 22.14], [-6.77, 3.58, 22.73], [-11.0, 2.63, 23.13], [-8.21, 2.7, 23.17], [-5.94, 0.02, 23.27], [-9.71, 5.57, 23.32], [-6.89, 5.08, 23.61], [-5.61, 6.2, 23.91], [-5.59, 1.38, 24.27], [-8.4, 5.36, 24.41], [-8.43, 2.4, 24.86], [-9.71, 1.25, 25.21], [-6.83, 1.93, 25.36], [-8.69, 4.02, 25.48], [-11.03, 6.43, 25.64], [-8.24, 6.7, 25.52], [-9.66, 7.48, 26.2], [-6.85, 6.85, 26.53], [-6.4, 2.15, 27.02], [-8.45, 4.47, 27.11], [-7.13, 5.62, 27.7], [-7.86, 2.96, 27.82], [-6.6, 0.48, 27.58], [-5.92, 1.04, 40.54], [-4.56, 2.17, 38.3], [-6.26, 2.62, 37.13], [-5.92, 0.97, 35.98], [-4.56, 2.11, 33.71], [-5.9, 0.95, 31.44], [-6.25, 2.58, 30.3], [-4.42, 2.27, 29.01], [-3.88, 6.67, 40.54], [-2.52, 0.06, 38.3], [-4.22, 0.51, 37.13], [-3.88, 6.6, 35.98], [-2.52, 7.74, 33.71], [-3.89, 6.64, 31.43], [-4.25, 0.57, 30.24], [-2.57, 0.2, 29.07], [-4.9, 3.86, 40.54], [-3.54, 4.98, 38.3], [-5.24, 5.44, 37.13], [-4.9, 3.78, 35.98], [-3.54, 4.93, 33.71], [-4.9, 3.79, 31.43], [-5.24, 5.44, 30.27], [-3.47, 5.08, 29.19], [-0.82, 7.38, 40.54], [-10.68, 0.76, 38.3], [-1.16, 1.22, 37.13], [-0.81, 7.3, 35.98], [-10.68, 0.7, 33.71], [-0.81, 7.34, 31.47], [-1.15, 1.25, 30.3], [-10.75, 0.67, 29.04], [-1.84, 4.56, 40.54], [-0.48, 5.69, 38.3], [-2.18, 6.14, 37.13], [-1.83, 4.49, 35.98], [-0.48, 5.63, 33.71], [-1.82, 4.53, 31.49], [-2.17, 6.23, 30.33], [-0.59, 5.73, 29.18], [-2.86, 1.74, 40.54], [-1.5, 2.87, 38.3], [-3.2, 3.33, 37.13], [-2.86, 1.67, 35.98], [-1.5, 2.81, 33.71], [-2.86, 1.7, 31.44], [-3.17, 3.39, 30.31], [-1.43, 2.98, 29.15], [-8.99, 0.34, 40.54], [-7.62, 1.46, 38.3], [-9.32, 1.92, 37.13], [-8.98, 0.26, 35.98], [-7.62, 1.41, 33.71], [-8.99, 0.22, 31.43], [-9.34, 1.87, 30.3], [-7.65, 1.43, 29.19], [-10.01, 5.26, 40.54], [-8.64, 6.39, 38.3], [-10.34, 6.85, 37.13], [-10.0, 5.19, 35.98], [-8.64, 6.33, 33.71], [-10.0, 5.19, 31.45], [-10.36, 6.83, 30.27], [-8.64, 6.3, 29.08], [-11.03, 2.45, 40.54], [-9.66, 3.58, 38.3], [-0.14, 4.03, 37.13], [-11.02, 2.37, 35.98], [-9.66, 3.52, 33.71], [-11.01, 2.37, 31.44], [-0.09, 4.06, 30.31], [-9.58, 3.51, 29.18], [-6.95, 5.97, 40.54], [-5.58, 7.1, 38.3], [-7.28, 7.55, 37.13], [-6.94, 5.9, 35.98], [-5.58, 7.04, 33.71], [-6.92, 5.85, 31.45], [-7.29, 7.48, 30.32], [-5.63, 7.1, 29.09], [-7.97, 3.15, 40.54], [-6.6, 4.28, 38.3], [-8.3, 4.74, 37.13], [-7.96, 3.08, 35.98], [-6.6, 4.22, 33.71], [-7.95, 3.05, 31.48], [-8.28, 4.7, 30.32], [-6.6, 4.2, 29.1]], "relaxed_positions_A": [[-2.83, 3.97, 8.04], [-4.77, 6.24, 7.46], [-4.1, 1.29, 7.64], [-10.55, 0.01, 8.15], [-3.77, 5.33, 8.34], [-3.86, 2.57, 8.65], [-1.45, 3.57, 9.31], [-5.48, 2.8, 9.55], [-2.6, 2.41, 9.85], [-0.17, 0.0, 9.69], [-4.07, 5.55, 10.01], [-1.34, 5.07, 10.21], [-0.02, 6.18, 10.47], [-0.03, 1.43, 10.74], [-2.82, 5.23, 11.13], [-2.83, 2.24, 11.5], [-4.17, 1.18, 11.71], [-1.27, 1.65, 12.0], [-3.12, 3.85, 12.1], [-5.43, 6.54, 12.16], [-2.62, 6.52, 12.25], [-4.03, 7.45, 12.61], [-1.17, 6.43, 13.2], [-1.17, 1.63, 13.74], [-2.81, 4.09, 13.77], [-1.28, 4.9, 14.01], [-2.59, 2.45, 14.3], [-3.97, 7.74, 14.32], [-1.16, 7.74, 14.32], [-5.4, 2.45, 14.34], [-4.08, 4.9, 14.62], [-0.0, 4.09, 14.87], [-3.97, 1.63, 14.9], [-3.97, 6.43, 15.44], [-1.17, 7.43, 16.02], [-5.4, 6.5, 16.43], [-2.59, 6.54, 16.45], [-0.32, 3.87, 16.55], [-4.08, 1.69, 16.63], [-1.28, 1.16, 16.93], [-0.0, 2.3, 17.21], [-0.0, 5.22, 17.59], [-2.81, 1.35, 17.75], [-2.81, 6.17, 18.14], [-4.08, 5.03, 18.41], [-1.28, 5.56, 18.71], [-3.12, 7.74, 18.79], [-5.4, 2.66, 18.89], [-2.59, 2.63, 18.91], [-3.97, 3.56, 19.33], [-1.17, 2.56, 19.9], [-1.17, 5.5, 20.45], [-2.81, 0.22, 20.48], [-1.28, 1.03, 20.72], [-2.59, 6.32, 21.0], [-3.97, 3.87, 21.03], [-1.16, 3.87, 21.03], [-5.4, 6.32, 21.05], [-4.08, 1.03, 21.33], [-0.0, 0.22, 21.57], [-3.97, 5.5, 21.6], [-3.97, 2.55, 22.13], [-1.16, 3.54, 22.72], [-5.37, 2.65, 23.12], [-2.57, 2.6, 23.14], [-0.28, 7.74, 23.28], [-4.1, 5.54, 23.34], [-1.29, 5.0, 23.66], [-0.01, 6.16, 23.94], [-11.18, 1.35, 24.29], [-2.84, 5.16, 24.46], [-2.8, 2.18, 24.81], [-4.09, 1.09, 25.17], [-1.26, 1.62, 25.4], [-3.15, 3.75, 25.45], [-5.45, 6.54, 25.62], [-2.63, 6.43, 25.61], [-4.0, 7.35, 26.21], [-1.25, 6.21, 26.61], [-1.08, 1.45, 27.11], [-3.08, 3.73, 27.15], [-1.67, 4.78, 27.67], [-2.65, 2.05, 27.71], [-1.04, 7.49, 27.76], [-8.44, 3.97, 8.04], [-10.38, 6.24, 7.46], [-9.71, 1.29, 7.64], [-4.94, 0.01, 8.15], [-9.39, 5.33, 8.34], [-9.47, 2.57, 8.65], [-7.07, 3.57, 9.31], [-11.09, 2.8, 9.55], [-8.21, 2.41, 9.85], [-5.78, 0.0, 9.69], [-9.68, 5.55, 10.01], [-6.95, 5.07, 10.21], [-5.63, 6.18, 10.47], [-5.65, 1.43, 10.74], [-8.43, 5.23, 11.13], [-8.44, 2.24, 11.5], [-9.78, 1.18, 11.71], [-6.88, 1.65, 12.0], [-8.73, 3.85, 12.1], [-11.05, 6.54, 12.16], [-8.23, 6.52, 12.25], [-9.64, 7.45, 12.61], [-6.78, 6.43, 13.2], [-6.78, 1.63, 13.74], [-8.42, 4.09, 13.77], [-6.89, 4.9, 14.01], [-8.2, 2.45, 14.3], [-9.58, 7.74, 14.32], [-6.78, 7.74, 14.32], [-11.01, 2.45, 14.34], [-9.7, 4.9, 14.62], [-5.61, 4.09, 14.87], [-9.59, 1.63, 14.9], [-9.59, 6.43, 15.44], [-6.78, 7.43, 16.02], [-11.01, 6.5, 16.43], [-8.2, 6.54, 16.45], [-5.93, 3.87, 16.55], [-9.7, 1.69, 16.63], [-6.89, 1.16, 16.93], [-5.61, 2.3, 17.21], [-5.61, 5.22, 17.59], [-8.42, 1.35, 17.75], [-8.42, 6.17, 18.14], [-9.7, 5.03, 18.41], [-6.89, 5.56, 18.71], [-8.74, 7.74, 18.79], [-11.01, 2.66, 18.89], [-8.2, 2.63, 18.91], [-9.59, 3.56, 19.33], [-6.78, 2.56, 19.9], [-6.78, 5.5, 20.45], [-8.42, 0.22, 20.48], [-6.89, 1.03, 20.72], [-8.2, 6.32, 21.0], [-9.58, 3.87, 21.03], [-6.78, 3.87, 21.03], [-11.01, 6.32, 21.05], [-9.7, 1.03, 21.33], [-5.61, 0.22, 21.57], [-9.59, 5.5, 21.6], [-9.58, 2.56, 22.14], [-6.78, 3.58, 22.73], [-11.0, 2.63, 23.13], [-8.21, 2.7, 23.17], [-5.93, 0.02, 23.27], [-9.71, 5.57, 23.32], [-6.89, 5.08, 23.61], [-5.61, 6.19, 23.92], [-5.59, 1.38, 24.29], [-8.41, 5.36, 24.42], [-8.43, 2.4, 24.87], [-9.71, 1.25, 25.21], [-6.83, 1.93, 25.37], [-8.69, 4.02, 25.49], [-11.04, 6.43, 25.65], [-8.24, 6.71, 25.52], [-9.67, 7.49, 26.22], [-6.86, 6.83, 26.55], [-6.39, 2.14, 27.05], [-8.46, 4.45, 27.13], [-7.17, 5.59, 27.7], [-7.87, 2.94, 27.83], [-6.61, 0.46, 27.59], [-5.91, 0.99, 40.56], [-4.55, 2.12, 38.31], [-6.25, 2.58, 37.14], [-5.9, 0.92, 35.99], [-4.54, 2.06, 33.73], [-5.9, 0.95, 31.46], [-6.24, 2.58, 30.31], [-4.42, 2.27, 29.05], [-3.87, 6.63, 40.56], [-2.5, 0.01, 38.31], [-4.2, 0.47, 37.14], [-3.86, 6.55, 35.99], [-2.5, 7.7, 33.73], [-3.88, 6.65, 31.45], [-4.25, 0.56, 30.24], [-2.54, 0.19, 29.13], [-4.89, 3.81, 40.56], [-3.52, 4.94, 38.31], [-5.23, 5.39, 37.14], [-4.88, 3.74, 35.99], [-3.52, 4.88, 33.73], [-4.89, 3.79, 31.44], [-5.23, 5.45, 30.26], [-3.47, 5.08, 29.2], [-0.81, 7.33, 40.56], [-10.67, 0.71, 38.31], [-1.14, 1.17, 37.14], [-0.8, 7.26, 35.99], [-10.67, 0.66, 33.73], [-0.81, 7.34, 31.48], [-1.15, 1.25, 30.32], [-10.75, 0.67, 29.09], [-1.83, 4.51, 40.56], [-0.46, 5.64, 38.31], [-2.16, 6.1, 37.14], [-1.82, 4.44, 35.99], [-0.46, 5.58, 33.73], [-1.81, 4.53, 31.51], [-2.16, 6.22, 30.34], [-0.56, 5.73, 29.19], [-2.85, 1.7, 40.56], [-1.48, 2.83, 38.31], [-3.18, 3.28, 37.14], [-2.84, 1.63, 35.99], [-1.48, 2.77, 33.73], [-2.85, 1.71, 31.47], [-3.16, 3.4, 30.33], [-1.44, 2.96, 29.2], [-8.97, 0.29, 40.56], [-7.61, 1.42, 38.31], [-9.31, 1.87, 37.14], [-8.97, 0.22, 35.99], [-7.61, 1.36, 33.73], [-8.99, 0.23, 31.46], [-9.34, 1.87, 30.31], [-7.65, 1.42, 29.21], [-9.99, 5.22, 40.56], [-8.63, 6.35, 38.31], [-10.33, 6.8, 37.14], [-9.99, 5.15, 35.99], [-8.63, 6.29, 33.73], [-9.99, 5.19, 31.46], [-10.34, 6.83, 30.28], [-8.62, 6.3, 29.13], [-11.01, 2.4, 40.56], [-9.65, 3.53, 38.31], [-0.12, 3.99, 37.14], [-11.01, 2.33, 35.99], [-9.65, 3.47, 33.73], [-11.02, 2.38, 31.47], [-0.09, 4.06, 30.32], [-9.6, 3.5, 29.19], [-6.93, 5.92, 40.56], [-5.57, 7.05, 38.31], [-7.27, 7.51, 37.14], [-6.92, 5.85, 35.99], [-5.57, 6.99, 33.73], [-6.92, 5.85, 31.47], [-7.29, 7.49, 30.34], [-5.63, 7.11, 29.13], [-7.95, 3.11, 40.56], [-6.59, 4.23, 38.31], [-8.29, 4.69, 37.14], [-7.94, 3.03, 35.99], [-6.59, 4.18, 33.73], [-7.94, 3.05, 31.5], [-8.28, 4.69, 30.32], [-6.58, 4.19, 29.13]], "largest_force_eV_per_A": 0.075}, "notes_on_the_results": {"warnings": ["Si₃N₄'s bare levels, and so the dipole, are those of its partly filled plane, and may be far from a real surface's. So may the line-up, where the crystals hardly bond.", "Alone, the slab of Si₃N₄ has rearranged, moving an atom of N by 1.2 Å. Its bare levels are that slab's, and the work is measured against it."]}, "run_times": ["structure search with the learned potential PET-MAD and D3 (256 atoms): 1,675 s on 16 vCPUs (AMD EPYC).", "r²SCAN+rVV10 potentials and edges of a bulk crystal in our DFT code (28 atoms): 8 s on 16 vCPUs (AMD EPYC).", "HSE06 band edges of a bulk crystal in our DFT code (28 atoms): 12 s on 16 vCPUs (AMD EPYC).", "r²SCAN+rVV10 relaxation of a slab in our DFT code, 5 runs (88 to 256 atoms): 98 to 1,039 s each on 16 vCPUs (Intel Xeon).", "r²SCAN+rVV10 single point of a slab in our DFT code, 2 runs (256 atoms): 307 to 332 s each on 60 vCPUs (AMD EPYC, Intel Xeon).", "r²SCAN+rVV10 single point of a slab in our DFT code, 3 runs (88 to 168 atoms): 119 to 220 s each on 16 vCPUs (Intel Xeon)."]}